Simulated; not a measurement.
{"property": "wetting of a surface by a metal: the energies of its first pseudomorphic layers", "metal": "Nb", "substrate": "W(100)", "series": ["Whole layers on W(100), by the metal", "Whole layers of Nb, by the substrate"], "slab": "The slab was cut from the bulk crystal, and its lowest 2 atoms are held. Its cell has 10 atoms.", "method": "Plane-wave PAW DFT, with a dipole correction, a 15×15 k-mesh and 0.15 eV of Gaussian smearing, from which the energies are extrapolated to none. r²SCAN+rVV10 (cutoff 450 eV) chose the structures. PBEsol (420 eV), rev-vdW-DF2 (420 eV) and RPBE (420 eV) relaxed those again wherever they give a value, with no wider search. Each of these has its own lattice constant. In the DFT code each final energy had a search for lower electronic states with collinear spins, which doesn't try every magnetic order. There is no spin–orbit, zero-point or thermal term, and no vibrations were calculated. The free atom is in each method's lowest state, which needn't be the real atom's.", "search": "Each layer has one atom in the face's smallest cell. It was relaxed from each deep hollow of the best stack so far. Each method then relaxed the best again from a shifted start with no symmetry, while the other places may be saddles. The buried layer began as the first, with its atom and the substrate's top one swapped. The face's smallest cell allows nothing with a longer period, such as a slightly denser or looser layer, a dislocation, a ripple, or an alloy or antiferromagnetic order within a layer, any of which could lie lower. The clean face is unreconstructed too, which favours wetting where the real one reconstructs.", "definitions": "A layer's energy is the best stack's with it less the best without it, for each atom, over the unstrained bulk metal. If the first is negative, a whole layer is lower than large islands on this bare surface, so the metal wets it in equilibrium. If it's positive, this pseudomorphic layer alone doesn't wet.", "known_errors": "This method missed our own mark against measurements. In r²SCAN+rVV10 the first layer's sign gave the observed growth in 29 of 35 pairs, and wrongly said 'wets' in 1 and 'does not wet' in 5, while guessing that metals alone are wetted gets 29. Most of the latter misses are cobalt's. Real growth needn't be in equilibrium, and no nitride or carbide was among those pairs. On twelve of their own faces, metals' layers, which should be zero, were within 0.04 eV of it (about 1% of their cohesive energies). The smallest cell can hold a layer that isn't stable. Growing a stack layer by layer can miss a lower one. ", "doubts": ["Some of these results are doubtful; see the notes after them."], "layers'_energies_over_the_bulk_metal_eV": {"layer 1": {"r²SCAN+rVV10": -1.02, "PBEsol": -0.88, "rev-vdW-DF2": -0.83, "RPBE": -0.85}, "layer 2": {"r²SCAN+rVV10": -0.06, "PBEsol": -0.03, "rev-vdW-DF2": -0.04, "RPBE": -0.05}, "layer 3": {"r²SCAN+rVV10": -0.09, "PBEsol": -0.1, "rev-vdW-DF2": -0.1, "RPBE": -0.09}}, "agreement_on_the_sign": {"layer 1": "all 4 methods agree", "layer 2": "too close to tell, as a value is within 0.04 eV of zero", "layer 3": "all 4 methods agree"}, "first_layer's_change_of_the_surface_energy_J_per_m2": {"r²SCAN+rVV10": -1.63, "PBEsol": -1.41, "rev-vdW-DF2": -1.32, "RPBE": -1.34}, "first_layer's_binding_against_free_atoms_eV": {"r²SCAN+rVV10": 7.78, "PBEsol": 8.58, "rev-vdW-DF2": 8.17, "RPBE": 7.24}, "first_layer_buried_under_the_substrate's_top_layer_over_lying_on_it_eV": {"r²SCAN+rVV10": 0.99, "PBEsol": 0.91, "rev-vdW-DF2": 0.86, "RPBE": 0.88}, "free_atom's_unpaired_electrons": {"r²SCAN+rVV10": 5.0, "PBEsol": 5.0, "rev-vdW-DF2": 5.0, "RPBE": 5.0}, "bulk_metal_cohesive_energy_eV": {"r²SCAN+rVV10": 6.76, "PBEsol": 7.7, "rev-vdW-DF2": 7.34, "RPBE": 6.39}, "in_r²SCAN+rVV10": {"surface_cell_ang": [[3.162, 0.0], [0.0, 3.162]], "bulk_metal": "bcc, with a = 3.294 Å", "principal_strains_of_the_layers_percent": {"against its own bcc (100)": [-4.0, -4.0]}, "clean_slab": {"work_function_eV": 4.2}, "with 1 layer": {"neighbours_beneath_from_the_first_layer_up": ["4 W at 2.73 Å and 1 W at 3.14 Å, and straight above W at a depth of 3.14 Å"], "bader_charges_from_the_first_layer_up_e": [0.35], "Hirshfeld_moments_from_the_first_layer_up_muB": [-0.8], "top_layer's_d_band_centre_within_-10_to_8_eV_of_the_Fermi_level_eV": 0.62, "work_function_eV": 3.86, "atoms_ang": ["W 0.000 0.000 2.000", "W 1.581 1.581 3.581", "W 0.000 0.000 5.156", "W 1.581 1.581 6.734", "W 0.000 0.000 8.317", "W 1.581 1.581 9.894", "W 0.000 0.000 11.482", "W 1.581 1.581 13.046", "W 0.000 0.000 14.648", "W 1.581 1.581 16.219", "Nb 3.162 3.162 17.786"]}, "with 2 layers": {"neighbours_beneath_from_the_first_layer_up": ["4 W at 2.76 Å and 1 W at 3.22 Å, and straight above W at a depth of 3.22 Å", "4 Nb at 2.78 Å, and straight above W at a depth of 3.28 Å"], "bader_charges_from_the_first_layer_up_e": [0.41, -0.07], "Hirshfeld_moments_from_the_first_layer_up_muB": [-0.02, -0.14], "top_layer's_d_band_centre_within_-10_to_8_eV_of_the_Fermi_level_eV": 0.56, "work_function_eV": 4.01, "atoms_ang": ["W 0.000 0.000 2.000", "W 1.581 1.581 3.581", "W 0.000 0.000 5.156", "W 1.581 1.581 6.735", "W 0.000 0.000 8.310", "W 1.581 1.581 9.898", "W 0.000 0.000 11.471", "W 1.581 1.581 13.057", "W 0.000 0.000 14.626", "W 1.581 1.581 16.222", "Nb 3.162 3.162 17.845", "Nb 4.742 4.742 19.502"]}, "with 3 layers": {"neighbours_beneath_from_the_first_layer_up": ["4 W at 2.80 Å and 1 W at 3.23 Å, and straight above W at a depth of 3.23 Å", "4 Nb at 2.81 Å, and straight above W at a depth of 3.38 Å", "4 Nb at 2.76 Å, and straight above Nb at a depth of 3.31 Å"], "bader_charges_from_the_first_layer_up_e": [0.43, 0.05, -0.09], "Hirshfeld_moments_from_the_first_layer_up_muB": [0.0, 0.0, 0.01], "top_layer's_d_band_centre_within_-10_to_8_eV_of_the_Fermi_level_eV": 0.64, "work_function_eV": 4.02, "atoms_ang": ["W 0.000 0.000 2.000", "W 1.581 1.581 3.581", "W 0.000 0.000 5.154", "W 1.581 1.581 6.735", "W 0.000 0.000 8.312", "W 1.581 1.581 9.892", "W 0.000 0.000 11.477", "W 1.581 1.581 13.048", "W 0.000 0.000 14.643", "W 1.581 1.581 16.194", "Nb 3.162 3.162 17.875", "Nb 4.742 4.742 19.575", "Nb 6.323 6.323 21.189"]}, "with the buried layer": {"top_atoms_ang": ["W 1.581 1.581 13.057", "W 0.000 0.000 14.622", "Nb 1.581 1.581 16.282", "W 3.162 3.162 17.762"]}}, "notes_on_the_results": {"doubts": ["The program questioned the state or energy of the free atom in PBEsol (fractionally_occupied_shell) and the free atom in rev-vdW-DF2 (fractionally_occupied_shell).", "The clean slab is magnetic in r²SCAN+rVV10, which may be an artefact, and the energies there include whatever of that magnetism the metal quenches."]}, "run_times": ["r²SCAN+rVV10 relaxation of a bulk metal in the DFT code, 2 runs (1 atoms): 9 to 10 s each on 8 vCPUs (AMD EPYC).", "r²SCAN+rVV10 relaxation of a clean slab (10 atoms): 188 s on 16 vCPUs (AMD EPYC).", "r²SCAN+rVV10 relaxation of whole layers, with the search for lower states, in the DFT code, 4 runs (11 to 13 atoms): 319 to 571 s each on 8 vCPUs (AMD EPYC).", "r²SCAN+rVV10 relaxation of whole layers from a shifted start, with no symmetry, in the DFT code, 8 runs (11 to 13 atoms): 276 to 551 s each on 8 vCPUs (AMD EPYC, Intel Xeon).", "PBEsol relaxation of a bulk metal in the DFT code, 2 runs (1 atoms): 8 s each on 8 vCPUs (AMD EPYC).", "PBEsol relaxation of a clean slab (10 atoms): 10 s on 16 vCPUs (AMD EPYC).", "PBEsol relaxation of whole layers, with the search for lower states, in the DFT code, 4 runs (11 to 13 atoms): 152 to 183 s each on 8 vCPUs (AMD EPYC).", "PBEsol relaxation of whole layers from a shifted start, with no symmetry, in the DFT code, 4 runs (11 to 13 atoms): 75 to 124 s each on 8 vCPUs (AMD EPYC).", "rev-vdW-DF2 relaxation of a bulk metal in the DFT code, 2 runs (1 atoms): 9 to 12 s each on 8 vCPUs (AMD EPYC).", "rev-vdW-DF2 relaxation of a clean slab (10 atoms): 11 s on 16 vCPUs (AMD EPYC).", "rev-vdW-DF2 relaxation of whole layers, with the search for lower states, in the DFT code, 4 runs (11 to 13 atoms): 111 to 174 s each on 8 vCPUs (AMD EPYC).", "rev-vdW-DF2 relaxation of whole layers from a shifted start, with no symmetry, in the DFT code, 4 runs (11 to 13 atoms): 64 to 149 s each on 8 vCPUs (AMD EPYC, Intel Xeon).", "RPBE relaxation of a bulk metal in the DFT code, 2 runs (1 atoms): 7 to 8 s each on 8 vCPUs (AMD EPYC).", "RPBE relaxation of a clean slab (10 atoms): 12 s on 16 vCPUs (AMD EPYC).", "RPBE relaxation of whole layers, with the search for lower states, in the DFT code, 4 runs (11 to 13 atoms): 160 to 221 s each on 8 vCPUs (AMD EPYC).", "RPBE relaxation of whole layers from a shifted start, with no symmetry, in the DFT code, 4 runs (11 to 13 atoms): 49 to 189 s each on 8 vCPUs (AMD EPYC).", "r²SCAN+rVV10 single point of a clean slab, with the search for lower states, in the DFT code (10 atoms): 193 s on 16 vCPUs (AMD EPYC).", "r²SCAN+rVV10 states of a free atom in the DFT code (1 atoms): 89 s on 8 vCPUs (AMD EPYC).", "PBEsol single point of a clean slab, with the search for lower states, in the DFT code (10 atoms): 49 s on 16 vCPUs (AMD EPYC).", "PBEsol states of a free atom in the DFT code (1 atoms): 28 s on 8 vCPUs (AMD EPYC).", "rev-vdW-DF2 single point of a clean slab, with the search for lower states, in the DFT code (10 atoms): 43 s on 16 vCPUs (AMD EPYC).", "rev-vdW-DF2 states of a free atom in the DFT code (1 atoms): 267 s on 8 vCPUs (AMD EPYC).", "RPBE single point of a clean slab, with the search for lower states, in the DFT code (10 atoms): 49 s on 16 vCPUs (AMD EPYC).", "RPBE states of a free atom in the DFT code (1 atoms): 17 s on 8 vCPUs (AMD EPYC)."]}